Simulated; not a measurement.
{"formula": "Sc3Mn2Si3", "space_group": "Cmcm", "property": "magnetic ground state among collinear orders", "method": {"name": "r²SCAN", "program": "dft", "known_error": "On metals of V to Ni other than oxides and halides in our tests, it told rightly whether a magnet has a net moment or is an antiferromagnet in 82 of 96, made strong magnets' net moments 14% too large on average, and gave moments to 13 of 22 that have no magnetic order. Its competing phases and elements may have used any of our builds. Put on one zero, their energies agreed within 0.13 meV per atom in nine of ten, but about one magnetic run in fifty ended in another state."}, "notes": ["The moments are spins alone, and a site's is that within a sphere whose radius is about 0.4 of its atom's shortest bond.", "A label such as Sc1 counts that element's sites, in the structure's order.", "Plain r²SCAN's moments in the antiferromagnetic metals that we tested were about right where the measured ones are large, but 1 to 2 μB too high where those are about 2 μB or less. Plain r²SCAN also gives moments, small or large, to many metals that have no magnetic order."], "caution": "Some of these results are doubtful; see the notes after them.", "values": {"magnetic_order": "antiferromagnetic", "kind_of_order_is_decided_in_this_method": true, "net_moment_μB_per_formula_unit": 0.0, "site_moments_μB": {"Sc1": [0.25, -0.25], "Sc2": [0.04, -0.04], "Mn": [3.13, -3.13], "Si1": [0.05, -0.05]}, "list_of_orders": [{"order": "the ground state's order (spins opposed in all of the Mn–Mn pairs at 2.97 Å, none at 4.38 Å and all at 5.14 Å)", "energy_meV_per_magnetic_atom": -46}, {"order": "spins opposed in all of the Mn–Mn pairs at 2.97 Å, all at 4.38 Å and all at 5.14 Å", "energy_meV_per_magnetic_atom": -14.4}, {"order": "spins opposed in half of the Mn–Mn pairs at 2.97 Å, half at 4.38 Å and half at 5.14 Å", "energy_meV_per_magnetic_atom": -12.4}, {"order": "parallel spins", "energy_meV_per_magnetic_atom": 0}]}, "structure": {"cell": {"a": 3.969, "b": 10.389, "c": 13.135}, "sites": [["Sc", "4c", 0, 0.1443, 0.25], ["Sc", "8f", 0, 0.4302, 0.1149], ["Mn", "8f", 0, 0.2801, 0.5855], ["Si", "4c", 0, 0.844, 0.25], ["Si", "8f", 0, 0.1046, 0.0407]], "relaxed_in": "r²SCAN", "starting_structure": "a guess, made by putting other elements into another crystal's structure, and relaxing or resizing it with learned potentials"}, "ground_state": {"method": "r²SCAN", "program": "dft", "energy_above_hull_meV_per_atom": 2}, "notes_on_the_results": {"notes": ["By their coarse meshes of k-points, the list's energies can be several meV off.", "Spins are opposed in all of the Mn–Mn pairs at 3.06 Å and in none at 3.97 Å. The spins form (001) layers 2.2 to 4.3 Å apart, two up and two down.", "This is the lowest state found from 13 collinear starts. The list's distances and energies, per Mn, are from rougher runs with fewer k-points, on the structure relaxed from parallel spins. With the two compared states relaxed and with the full k-points, this state lies 59 meV per Mn below parallel spins. The list leaves out further states, from +33 up."]}}